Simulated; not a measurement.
{"subject": "Diffusion of C along the coincidence interface of Mo(110) with two sheets of graphene", "series": ["Solutes and the host's own atoms diffusing along the coincidence interface of Mo(110) with two sheets of graphene, in which the moving element changes", "Diffusion of C along interfaces of Mo (bcc), in which the liner or cap changes"], "method": "Plane-wave PAW r²SCAN+rVV10, at a cutoff of 450 eV, with no spin–orbit coupling, zero-point energy, tunnelling or entropy. The periodic cell has 184 sites and one defect, 10.4 Å from its images. Its size is fixed, as are the atoms at its second interface, 13.3 Å away through the Mo and 5.9 Å on the other side. The sheets were kept from sliding as a whole. The perfect crystal's cell has 128 sites, and meshes that are about as dense. A learned potential proposed the defect's forms and the hops between them, some of several atoms at once, from 4.5 Å into the Mo, where heights are negative, to 1.0 Å beyond the interface. The guest wasn't tried on the sites of the C or inside that, where it may lie lower. An optimiser of ours then relaxed on r²SCAN+rVV10's forces the forms that might be lowest, and the forms and saddles of the lowest routes, aiming at 0.03 eV/Å, on 4 k-points and with a Gaussian smearing of 0.25 eV. Those runs had no spin. For some lesser hop it found only a path that stays under the route's top, and no saddle. Hops in which atoms pass from site to site in a ring round the cell were left out. Each relaxed hop was traced from end to end, in steps that move no atom by more than about 1 Å, so a short one may have no points but its ends and its top. No frequencies were calculated. Each energy is a single point on 28 k-points, with a search for lower electronic states, extrapolated from a smearing of 0.15 eV. There the program solves a few k-points and interpolates to the rest, and the search's trials take a coarser mesh. The other methods are such single points on r²SCAN+rVV10's deciding structures, on 28 k-points, scaled to their own volume of Mo: rev-vdW-DF2 (390 eV, lengths × 1.0015) and RPBE+D4 (390 eV, lengths × 0.9959). Lengths, charges and moments are r²SCAN+rVV10's. A route is a chain of hops that carries C on without end, at least partly along the named direction, and its migration barrier is its highest point over that defect's lowest form. Each activation energy counts from the lowest state in its own cell, so where the interface binds the mover it can have a higher one than the crystal and still carry more. An activation energy adds the cost of forming that defect from the lowest state of C in the same cell, with the host's atoms taken from or given to the perfect crystal. C was made to travel only as an interstitial.", "known_errors": "In random cases without a gap, a second search, twice as hard and on another potential, changed the easiest direction's value by 0.03 eV on average (2% of the mean value), and by over 0.1 eV in 4 of 32, and the other direction's by 0.02 eV on average (1% of the mean value), and by over 0.1 eV in 3 of 32. In tests, mostly of metals' grain boundaries, a new search in a cell of about twice the area changed the easiest direction's value by 0.15 eV on average (8% of the mean value), and by over 0.1 eV in 7 of 12, and the other direction's by 0.13 eV on average (6% of the mean value), and by over 0.1 eV in 3 of 11. One ordered boundary or interface at 0 K isn't a real one, which is more disordered and has many routes.", "lab_check": "This sort missed its lab check, of activation energies along wires' interfaces. Differences between liners or caps were off by 0.39 eV, or 128% of their measured size. Real liners and caps are often amorphous, and ours are crystals.", "clean_interface": {"method": "r²SCAN+rVV10", "surface_cells_of_wire_and_partner": [16, 22], "angle_between_their_shortest_lattice_vectors_deg": 6.2, "wire_strain_percent": 0, "partner_principal_strains_percent": [-0.1, -2.6], "wire_thickness_A": 13.3, "partner_thickness_A": 5.9, "wire_atoms_in_a_full_layer": 16, "wire_atoms_added_at_the_interface": 0, "wires_outer_layers": [{"atoms": 16, "spacing_from_the_partners_first_layer_A": 2.43}], "pairs_across_the_interface": {"Mo-C": {"shortest_A": 2.25, "within_2.76_A": {"pairs_per_nm2": 33.1, "mean_A": 2.51}}}, "work_of_separation_J_m2": 0.99, "work_of_parting_one_layer_within_the_wire_J_m2": 6.68, "found_by": "learned potentials' searches over translations and the number of the wire's atoms, with the lowest forms relaxed in r²SCAN+rVV10. The orientation and termination were chosen, and the interface was kept sharp."}, "doubts": ["Some of these results are doubtful; see the notes after them."], "in_the_perfect_crystal": [{"defect": "C on a site", "searched": {"PET-MAD": {"starts": 5, "forms": 1}, "r²SCAN+rVV10": {"forms": 1}}, "forms": [{"form": "A", "C": {"neighbours_A": {"Mo": [2.12, 2.12, 2.12, 2.12, 2.13]}, "next_atom_beyond_those_A": 3.41, "Voronoi_volume_A3": 13.0, "from_the_nearest_Mo_site_A": 1.29, "Bader_charge_e": -1.35}, "over_the_lowest_form_eV": {"r²SCAN+rVV10": 0.0}}], "lowest_form_over_the_lowest_state_of_C_here_eV": {"r²SCAN+rVV10": 1.46, "rev-vdW-DF2": 1.22, "RPBE+D4": 1.55}}, {"defect": "C as an interstitial", "searched": {"PET-MAD": {"starts": 18, "forms": 1, "paths": 8}, "r²SCAN+rVV10": {"forms": 1, "paths": 1}}, "forms": [{"form": "A", "C": {"neighbours_A": {"Mo": [1.94, 1.94, 2.18, 2.18, 2.18, 2.18]}, "next_atom_beyond_those_A": 3.53, "Voronoi_volume_A3": 9.2, "Bader_charge_e": -1.55}, "over_the_lowest_form_eV": {"r²SCAN+rVV10": 0.0}}], "lowest_form_over_the_lowest_state_of_C_here_eV": {"r²SCAN+rVV10": 0.0, "rev-vdW-DF2": 0.0, "RPBE+D4": 0.0}, "main_hops": [{"hop": 1, "between_forms": ["A", "A"], "atoms_that_move_A": [["C", 1.57]], "C_at_the_top": {"neighbours_A": {"Mo": [1.98, 1.98, 1.98, 1.98]}, "next_atom_beyond_those_A": 2.81, "Voronoi_volume_A3": 10.1, "Bader_charge_e": -1.39}, "top_over_its_two_ends_eV": {"r²SCAN+rVV10": [1.34, 1.34]}, "top_over_the_lowest_form_eV": {"r²SCAN+rVV10": 1.34}}], "lowest_route_in_any_direction": {"hops_in_a_repeat": 2, "repeat_A": 3.14, "highest_hop": 1, "migration_barrier_eV": {"r²SCAN+rVV10": 1.34, "rev-vdW-DF2": 1.26, "RPBE+D4": 1.3}}}], "at_the_interface": [{"defect": "C on a site", "searched": {"PET-MAD": {"starts": 48, "forms": 33}, "r²SCAN+rVV10": {"forms": 9}}, "forms": [{"form": "A", "C": {"height_A": -1.93, "neighbours_A": {"Mo": [2.08, 2.1, 2.15, 2.16, 2.18]}, "next_atom_beyond_those_A": 3.41, "Voronoi_volume_A3": 13.5, "from_the_nearest_Mo_site_A": 1.12, "Bader_charge_e": -1.36}, "over_the_lowest_form_eV": {"r²SCAN+rVV10": 0.0}}, {"form": "B", "C": {"height_A": -1.98, "neighbours_A": {"Mo": [2.09, 2.11, 2.14, 2.14, 2.14]}, "next_atom_beyond_those_A": 3.19, "Voronoi_volume_A3": 12.4, "from_the_nearest_Mo_site_A": 1.22, "Bader_charge_e": -1.35}, "over_the_lowest_form_eV": {"r²SCAN+rVV10": 0.04}}, {"form": "C", "C": {"height_A": -2.08, "neighbours_A": {"Mo": [2.09, 2.11, 2.12, 2.12, 2.15]}, "next_atom_beyond_those_A": 3.06, "Voronoi_volume_A3": 12.2, "from_the_nearest_Mo_site_A": 1.1, "Bader_charge_e": -1.35}, "over_the_lowest_form_eV": {"r²SCAN+rVV10": 0.08}}], "lowest_form_over_the_lowest_state_of_C_here_eV": {"r²SCAN+rVV10": 1.14, "rev-vdW-DF2": 1.18, "RPBE+D4": 1.15}}, {"defect": "C as an interstitial", "searched": {"PET-MAD": {"starts": 224, "forms": 94, "paths": 447}, "r²SCAN+rVV10": {"forms": 12, "paths": 9, "further_tops_looked_at": 19}}, "forms": [{"form": "A", "C": {"height_A": -2.04, "neighbours_A": {"Mo": [2.02, 2.06, 2.13, 2.15, 2.17, 2.17]}, "next_atom_beyond_those_A": 3.43, "Voronoi_volume_A3": 9.7, "Bader_charge_e": -1.52}, "atoms_between_sites": ["C", "Mo"], "host_atoms_well_off_their_sites": 1, "over_the_lowest_form_eV": {"r²SCAN+rVV10": 0.0}}, {"form": "B", "C": {"height_A": -2.03, "neighbours_A": {"Mo": [2.02, 2.05, 2.14, 2.15, 2.17, 2.18]}, "next_atom_beyond_those_A": 3.43, "Voronoi_volume_A3": 9.7, "Bader_charge_e": -1.52}, "atoms_between_sites": ["C", "Mo"], "host_atoms_well_off_their_sites": 1, "over_the_lowest_form_eV": {"r²SCAN+rVV10": 0.11}}, {"form": "C", "C": {"height_A": -2.06, "neighbours_A": {"Mo": [2.01, 2.07, 2.13, 2.14, 2.16, 2.18]}, "next_atom_beyond_those_A": 3.42, "Voronoi_volume_A3": 9.6, "Bader_charge_e": -1.53}, "atoms_between_sites": ["C", "Mo"], "host_atoms_well_off_their_sites": 1, "over_the_lowest_form_eV": {"r²SCAN+rVV10": 0.11}}, {"form": "D", "C": {"height_A": -1.04, "neighbours_A": {"Mo": [1.96, 1.96, 2.16, 2.18, 2.26]}, "next_atom_beyond_those_A": 2.94, "Voronoi_volume_A3": 10.7, "Bader_charge_e": -1.4}, "over_the_lowest_form_eV": {"r²SCAN+rVV10": 0.64}}, {"form": "E", "C": {"height_A": -2.12, "neighbours_A": {"Mo": [1.97, 2.02, 2.13, 2.14, 2.15, 2.17]}, "next_atom_beyond_those_A": 3.45, "Voronoi_volume_A3": 9.2, "Bader_charge_e": -1.53}, "over_the_lowest_form_eV": {"r²SCAN+rVV10": 0.86}}, {"form": "F", "C": {"height_A": -2.12, "neighbours_A": {"Mo": [1.95, 2.02, 2.14, 2.14, 2.16, 2.21]}, "next_atom_beyond_those_A": 3.44, "Voronoi_volume_A3": 9.3, "Bader_charge_e": -1.54}, "over_the_lowest_form_eV": {"r²SCAN+rVV10": 0.93}}, {"form": "G", "C": {"height_A": -1.12, "neighbours_A": {"Mo": [1.97, 1.98, 2.13, 2.15, 2.18]}, "next_atom_beyond_those_A": 2.78, "Voronoi_volume_A3": 10.2, "Bader_charge_e": -1.4}, "over_the_lowest_form_eV": {"r²SCAN+rVV10": 1.0}}], "lowest_form_over_the_lowest_state_of_C_here_eV": {"r²SCAN+rVV10": 0.0, "rev-vdW-DF2": 0.0, "RPBE+D4": 0.0}, "main_hops": [{"hop": 1, "between_forms": ["D", "B"], "atoms_that_move_A": [["C", 1.99], ["Mo", 0.97]], "C_at_the_top": {"height_A": -1.74, "neighbours_A": {"Mo": [1.91, 1.95, 2.21, 2.26, 2.38]}, "next_atom_beyond_those_A": 2.86, "Voronoi_volume_A3": 11.0, "Bader_charge_e": -1.35}, "top_over_its_two_ends_eV": {"r²SCAN+rVV10": [0.95, 1.48]}, "top_over_the_lowest_form_eV": {"r²SCAN+rVV10": 1.59}}, {"hop": 2, "between_forms": ["G", "C"], "atoms_that_move_A": [["C", 2.05], ["Mo", 0.88]], "C_at_the_top": {"height_A": -1.8, "neighbours_A": {"Mo": [1.92, 1.96, 2.19]}, "next_atom_beyond_those_A": 2.48, "Voronoi_volume_A3": 11.1, "Bader_charge_e": -1.33}, "top_over_its_two_ends_eV": {"r²SCAN+rVV10": [0.8, 1.7]}, "top_over_the_lowest_form_eV": {"r²SCAN+rVV10": 1.81}}, {"hop": 3, "between_forms": ["E", "G"], "atoms_that_move_A": [["C", 2.21]], "C_at_the_top": {"height_A": -1.77, "neighbours_A": {"Mo": [1.95, 2.01, 2.17]}, "next_atom_beyond_those_A": 2.5, "Voronoi_volume_A3": 11.4, "Bader_charge_e": -1.33}, "top_over_its_two_ends_eV": {"r²SCAN+rVV10": [0.99, 0.84]}, "top_over_the_lowest_form_eV": {"r²SCAN+rVV10": 1.85}}, {"hop": 4, "between_forms": ["F", "E"], "atoms_that_move_A": [["C", 1.48]], "C_at_the_top": {"height_A": -1.96, "neighbours_A": {"Mo": [1.97, 2.0, 2.08, 2.09]}, "next_atom_beyond_those_A": 2.57, "Voronoi_volume_A3": 10.4, "Bader_charge_e": -1.37}, "top_over_its_two_ends_eV": {"r²SCAN+rVV10": [0.97, 1.04]}, "top_over_the_lowest_form_eV": {"r²SCAN+rVV10": 1.89}}], "lowest_route_along_[-111]": {"hops_in_a_repeat": 9, "repeat_A": {"[-111]": 1.82, "[1-12]": 10.27}, "highest_hop": 4, "migration_barrier_eV": {"r²SCAN+rVV10": 1.89, "rev-vdW-DF2": 1.84}}, "lowest_route_along_[1-12]": {"hops_in_a_repeat": 9, "repeat_A": {"[-111]": 1.82, "[1-12]": 10.27}, "highest_hop": 4, "migration_barrier_eV": {"r²SCAN+rVV10": 1.89, "rev-vdW-DF2": 1.84}}}], "result": {"in the perfect crystal": {"carried_in_r²SCAN+rVV10_by": "C as an interstitial", "activation_energy_eV": {"r²SCAN+rVV10": 1.34, "rev-vdW-DF2": 1.26, "RPBE+D4": 1.3}}, "along [-111]": {"carried_in_r²SCAN+rVV10_by": "C as an interstitial", "activation_energy_eV": {"r²SCAN+rVV10": 1.89, "rev-vdW-DF2": 1.84}}, "along [1-12]": {"carried_in_r²SCAN+rVV10_by": "C as an interstitial", "activation_energy_eV": {"r²SCAN+rVV10": 1.89, "rev-vdW-DF2": 1.84}}, "segregation_energy_eV_negative_if_bound": {"r²SCAN+rVV10": -1.83, "rev-vdW-DF2": -1.75, "RPBE+D4": -1.39}, "easiest_top_over_the_lowest_state_in_the_perfect_crystal_eV": {"r²SCAN+rVV10": 0.06, "rev-vdW-DF2": 0.09}, "easiest_direction_less_the_perfect_crystal_eV": {"r²SCAN+rVV10": 0.56, "rev-vdW-DF2": 0.58}, "agreement": "The methods agree on the sign. In r²SCAN+rVV10 and rev-vdW-DF2 the activation energy is higher along the interface. They span 0.02 eV, or 3% of the largest.", "with_the_segregation_energy_counted": {"about": "That difference plus the segregation energy is the change in the activation energy of the flux of C, while it's dilute and in equilibrium with the perfect crystal. A strongly bound one soon fills its sites, and then gains less.", "easiest_direction_less_the_perfect_crystal_eV": {"r²SCAN+rVV10": -1.27, "rev-vdW-DF2": -1.18}, "agreement": "The methods agree on the sign. In r²SCAN+rVV10 and rev-vdW-DF2 that flux has a lower activation energy along the interface. They span 0.09 eV, or 7% of the largest."}, "log10_rates": {"about": "The common logarithm of (kT/h) exp(−E/kT), per second, with that activation energy as E. The prefactor is assumed, and entropies and correlation are left out, so it may be off by a few powers of ten.", "at_100_C": {"easiest direction": {"r²SCAN+rVV10": -12.6, "rev-vdW-DF2": -12.0, "spread": 0.6}, "perfect crystal": {"r²SCAN+rVV10": -5.2, "rev-vdW-DF2": -4.1, "RPBE+D4": -4.7, "spread": 1.1}}, "at_400_C": {"easiest direction": {"r²SCAN+rVV10": -1.0, "rev-vdW-DF2": -0.6, "spread": 0.4}, "perfect crystal": {"r²SCAN+rVV10": 3.1, "rev-vdW-DF2": 3.7, "RPBE+D4": 3.4, "spread": 0.6}}}}, "structures": {"of": "C as an interstitial, at the interface, relaxed in r²SCAN+rVV10", "cell_A": [[1.8149, 10.2666, 0.0], [-9.9819, 5.1333, 0.0], [1.5356, -0.8638, 19.158]], "interface_at_z_A": 9.58, "symbols": "Mo Mo Mo Mo Mo Mo Mo Mo Mo Mo Mo Mo Mo Mo Mo Mo C C C C C C C C C C C C C C C C C C C C C C C C C C C C C C C C C C C C C C C C C C C C Mo Mo Mo Mo Mo Mo Mo Mo Mo Mo Mo Mo Mo Mo Mo Mo Mo Mo Mo Mo Mo Mo Mo Mo Mo Mo Mo Mo Mo Mo Mo Mo Mo Mo Mo Mo Mo Mo Mo Mo Mo Mo Mo Mo Mo Mo Mo Mo Mo Mo Mo Mo Mo Mo Mo Mo Mo Mo Mo Mo Mo Mo Mo Mo Mo Mo Mo Mo Mo Mo Mo Mo Mo Mo Mo Mo Mo Mo Mo Mo C C C C C C C C C C C C C C C C C C C C C C C C C C C C C C C C C C C C C C C C C C C C C", "lowest_form_A": [[-5.23, 4.49, 16.46], [-6.16, 7.08, 16.45], [-1.6, 1.9, 16.57], [-2.49, 4.47, 16.54], [-3.43, 7.04, 16.46], [-4.33, 9.64, 16.54], [-5.24, 12.2, 16.53], [-7.96, 4.52, 16.47], [1.08, 1.96, 16.54], [0.21, 4.52, 16.55], [-0.71, 7.07, 16.53], [-1.64, 9.65, 16.5], [-2.53, 12.22, 16.48], [-7.04, 9.61, 16.46], [2.04, 7.05, 16.48], [1.11, 9.61, 16.55], [-6.44, 11.73, 13.68], [-5.47, 10.73, 13.52], [-4.09, 11.02, 13.56], [-3.12, 10.02, 13.72], [-1.77, 10.31, 14.09], [-0.78, 9.33, 14.22], [0.62, 9.62, 14.3], [1.61, 8.63, 14.22], [-5.86, 9.4, 13.68], [-4.89, 8.4, 13.66], [-3.52, 8.69, 13.7], [-2.56, 7.7, 13.98], [-1.18, 7.99, 14.18], [-0.19, 7.0, 14.26], [1.21, 7.29, 14.19], [2.19, 6.3, 14.02], [-7.6, 7.77, 14.23], [-6.64, 6.76, 14.11], [-5.28, 7.09, 13.94], [-4.32, 6.07, 14.05], [-2.96, 6.37, 14.09], [-1.99, 5.36, 14.28], [-0.59, 5.66, 14.36], [0.4, 4.66, 14.29], [1.79, 4.97, 14.17], [-7.2, 9.11, 14.05], [-7.05, 5.42, 14.1], [-6.09, 4.4, 14.0], [-4.73, 4.73, 14.13], [-3.77, 3.72, 14.28], [-2.39, 4.03, 14.28], [-1.4, 3.03, 14.4], [0.0, 3.32, 14.39], [1.0, 2.32, 14.28], [-4.66, 13.35, 13.74], [-3.7, 12.34, 13.77], [-4.17, 2.38, 14.13], [-1.37, 11.65, 14.26], [-1.8, 1.7, 14.33], [-0.8, 0.7, 14.41], [0.6, 0.99, 14.32], [-8.41, 5.11, 14.13], [-6.99, 14.05, 14.03], [-6.04, 13.06, 13.74], [-6.17, 3.21, 18.65], [-7.05, 5.78, 18.64], [-0.72, 10.9, 18.69], [-3.45, 3.21, 18.68], [-4.34, 5.79, 18.64], [-5.23, 8.35, 18.64], [-6.14, 10.92, 18.65], [2.92, 8.35, 18.68], [0.21, 0.64, 18.71], [-0.7, 3.21, 18.73], [-1.61, 5.78, 18.7], [-2.51, 8.33, 18.67], [-3.44, 10.9, 18.66], [2.04, 3.22, 18.67], [1.13, 5.78, 18.68], [0.2, 8.34, 18.68], [-6.78, 13.05, 1.73], [-9.5, 5.35, 1.74], [-3.14, 10.48, 1.74], [-4.06, 13.05, 1.74], [-6.79, 5.36, 1.72], [-7.7, 7.93, 1.73], [-8.6, 10.49, 1.75], [0.49, 7.92, 1.74], [-0.43, 10.49, 1.76], [-3.14, 2.79, 1.76], [-4.06, 5.36, 1.74], [-4.97, 7.93, 1.73], [-5.88, 10.49, 1.73], [-0.42, 2.78, 1.75], [-1.32, 5.35, 1.75], [-2.23, 7.92, 1.75], [-7.69, 11.77, 3.97], [1.38, 9.19, 3.97], [-4.04, 9.2, 3.96], [-4.96, 11.76, 3.96], [-7.69, 4.07, 3.96], [-8.61, 6.63, 3.97], [0.47, 4.06, 3.99], [-0.43, 6.62, 4.0], [-1.32, 9.19, 3.98], [-2.23, 11.77, 3.98], [-4.97, 4.06, 3.94], [-5.9, 6.66, 3.93], [-6.79, 9.2, 3.96], [-1.34, 1.5, 3.99], [-2.24, 4.06, 3.99], [-3.13, 6.64, 3.95], [1.38, 5.32, 6.21], [0.48, 7.89, 6.24], [-4.96, 7.93, 6.15], [-5.86, 10.48, 6.14], [-6.78, 13.04, 6.17], [0.49, 0.18, 6.2], [-0.42, 2.74, 6.25], [-1.36, 5.3, 6.31], [-2.24, 7.89, 6.22], [-3.1, 10.5, 6.18], [-4.03, 13.06, 6.18], [-6.81, 5.33, 6.19], [-7.7, 7.89, 6.18], [-0.4, 10.46, 6.22], [-3.12, 2.82, 6.28], [-4.17, 5.43, 6.05], [0.55, 4.02, 8.43], [-0.38, 6.59, 8.46], [-5.87, 6.61, 8.31], [-6.74, 9.17, 8.32], [-7.65, 11.71, 8.35], [1.37, 9.13, 8.39], [-1.28, 1.44, 8.33], [-2.08, 3.94, 9.21], [-3.14, 6.55, 8.4], [-4.06, 9.24, 8.31], [-4.94, 11.81, 8.3], [-7.71, 4.08, 8.35], [-8.59, 6.62, 8.43], [-1.35, 9.15, 8.4], [-2.18, 11.69, 8.4], [-4.88, 4.01, 8.37], [-7.09, 12.68, 10.6], [-7.48, 11.35, 10.6], [-4.7, 11.96, 10.52], [-5.09, 10.63, 10.43], [-2.32, 11.28, 10.74], [-2.71, 9.94, 10.56], [-0.0, 10.57, 11.22], [-0.39, 9.26, 10.95], [-6.5, 10.34, 10.45], [-6.89, 9.01, 10.56], [-4.1, 9.63, 10.54], [-4.5, 8.3, 10.5], [-1.74, 8.94, 10.72], [-2.15, 7.6, 10.7], [0.57, 8.25, 10.9], [0.17, 6.91, 10.79], [-8.28, 8.69, 10.7], [1.31, 2.22, 10.89], [-5.9, 8.0, 10.45], [-6.3, 6.67, 10.57], [-3.52, 7.29, 10.65], [-3.92, 5.98, 10.75], [-1.19, 6.59, 10.86], [-1.59, 5.27, 11.1], [1.13, 5.9, 10.65], [0.74, 4.55, 10.79], [-7.7, 6.37, 10.72], [-8.1, 5.03, 10.76], [-5.31, 5.68, 10.6], [-5.71, 4.33, 10.61], [-2.97, 4.97, 11.08], [-3.38, 3.64, 11.1], [-0.62, 4.25, 11.11], [-1.01, 2.93, 11.32], [-7.12, 4.04, 10.59], [-5.69, 12.97, 10.49], [-4.73, 3.35, 10.74], [-3.3, 12.27, 10.6], [-2.4, 2.64, 11.25], [-0.97, 11.56, 11.11], [-0.03, 1.92, 11.25], [-0.44, 0.6, 11.28], [2.34, 9.87, 11.04], [1.94, 8.55, 10.87], [-3.01, 4.6, 7.54]], "top_of_the_easiest_route_A": [[-5.23, 4.49, 16.46], [-6.16, 7.08, 16.45], [-1.6, 1.9, 16.57], [-2.49, 4.47, 16.54], [-3.43, 7.04, 16.46], [-4.33, 9.64, 16.54], [-5.24, 12.2, 16.53], [-7.96, 4.52, 16.47], [1.08, 1.96, 16.54], [0.21, 4.52, 16.55], [-0.71, 7.07, 16.53], [-1.64, 9.65, 16.5], [-2.53, 12.22, 16.48], [-7.04, 9.61, 16.46], [2.04, 7.05, 16.48], [1.11, 9.61, 16.55], [-6.44, 11.73, 13.68], [-5.47, 10.73, 13.52], [-4.09, 11.02, 13.56], [-3.12, 10.02, 13.72], [-1.77, 10.31, 14.09], [-0.78, 9.33, 14.22], [0.62, 9.62, 14.3], [1.61, 8.63, 14.22], [-5.86, 9.4, 13.68], [-4.89, 8.4, 13.66], [-3.52, 8.69, 13.7], [-2.56, 7.7, 13.98], [-1.18, 7.99, 14.18], [-0.19, 7.0, 14.26], [1.21, 7.29, 14.19], [2.19, 6.3, 14.02], [-7.6, 7.77, 14.23], [-6.64, 6.76, 14.11], [-5.28, 7.09, 13.94], [-4.32, 6.07, 14.05], [-2.96, 6.37, 14.09], [-1.99, 5.36, 14.28], [-0.59, 5.66, 14.36], [0.4, 4.66, 14.29], [1.79, 4.97, 14.17], [-7.2, 9.11, 14.05], [-7.05, 5.42, 14.1], [-6.09, 4.4, 14.0], [-4.73, 4.73, 14.13], [-3.77, 3.72, 14.28], [-2.39, 4.03, 14.28], [-1.4, 3.03, 14.4], [0.0, 3.32, 14.39], [1.0, 2.32, 14.28], [-4.66, 13.35, 13.74], [-3.7, 12.34, 13.77], [-4.17, 2.38, 14.13], [-1.37, 11.65, 14.26], [-1.8, 1.7, 14.33], [-0.8, 0.7, 14.41], [0.6, 0.99, 14.32], [-8.41, 5.11, 14.13], [-6.99, 14.05, 14.03], [-6.04, 13.06, 13.74], [-6.16, 3.21, 18.64], [-7.05, 5.77, 18.64], [-0.72, 10.9, 18.68], [-3.45, 3.21, 18.68], [-4.33, 5.79, 18.64], [-5.22, 8.35, 18.64], [-6.14, 10.92, 18.65], [2.93, 8.35, 18.67], [0.21, 0.64, 18.71], [-0.7, 3.21, 18.72], [-1.61, 5.78, 18.7], [-2.51, 8.33, 18.67], [-3.43, 10.9, 18.66], [2.05, 3.22, 18.67], [1.14, 5.79, 18.68], [0.21, 8.34, 18.68], [-6.78, 13.06, 1.73], [-9.49, 5.35, 1.73], [-3.14, 10.48, 1.74], [-4.06, 13.05, 1.73], [-6.78, 5.36, 1.73], [-7.67, 7.92, 1.72], [-8.58, 10.48, 1.73], [0.49, 7.92, 1.74], [-0.42, 10.48, 1.74], [-3.15, 2.79, 1.74], [-4.06, 5.36, 1.74], [-4.96, 7.92, 1.73], [-5.88, 10.49, 1.73], [-0.41, 2.78, 1.74], [-1.32, 5.35, 1.74], [-2.23, 7.92, 1.74], [-7.68, 11.76, 3.96], [1.39, 9.19, 3.97], [-4.07, 9.21, 3.94], [-4.96, 11.78, 3.95], [-7.68, 4.07, 3.96], [-8.59, 6.62, 3.96], [0.51, 4.05, 3.95], [-0.41, 6.64, 3.96], [-1.32, 9.2, 3.95], [-2.23, 11.77, 3.96], [-4.95, 4.09, 3.96], [-5.87, 6.65, 3.96], [-6.78, 9.2, 3.96], [-1.32, 1.49, 3.96], [-2.23, 4.05, 3.94], [-3.14, 6.62, 3.95], [1.39, 5.33, 6.22], [0.49, 7.88, 6.25], [-4.97, 7.91, 6.18], [-5.86, 10.49, 6.14], [-6.78, 13.05, 6.17], [0.47, 0.19, 6.2], [-0.41, 2.72, 6.21], [-1.25, 5.3, 6.11], [-2.32, 7.95, 6.1], [-3.13, 10.52, 6.16], [-4.02, 13.08, 6.16], [-6.78, 5.35, 6.18], [-7.7, 7.9, 6.19], [-0.41, 10.46, 6.21], [-3.12, 2.81, 6.18], [-4.06, 5.37, 6.19], [0.52, 4.04, 8.44], [-0.22, 6.44, 8.77], [-5.92, 6.64, 8.36], [-6.76, 9.19, 8.36], [-7.59, 11.74, 8.36], [1.36, 9.12, 8.41], [-1.36, 1.46, 8.33], [-2.21, 4.14, 8.24], [-3.38, 6.74, 8.83], [-4.08, 9.29, 8.32], [-4.92, 11.84, 8.28], [-7.67, 4.1, 8.33], [-8.64, 6.61, 8.4], [-1.37, 9.07, 8.34], [-2.2, 11.76, 8.35], [-4.91, 4.07, 8.34], [-7.08, 12.67, 10.61], [-7.48, 11.35, 10.67], [-4.69, 11.97, 10.51], [-5.09, 10.63, 10.43], [-2.3, 11.29, 10.65], [-2.71, 9.94, 10.52], [0.01, 10.58, 11.07], [-0.39, 9.26, 10.83], [-6.5, 10.34, 10.5], [-6.9, 9.01, 10.62], [-4.1, 9.63, 10.55], [-4.5, 8.29, 10.6], [-1.75, 8.93, 10.69], [-2.16, 7.6, 10.87], [0.57, 8.24, 10.86], [0.17, 6.9, 10.96], [-8.29, 8.7, 10.76], [1.3, 2.22, 10.9], [-5.91, 8.01, 10.53], [-6.3, 6.67, 10.63], [-3.54, 7.31, 10.95], [-3.92, 5.96, 10.96], [-1.2, 6.58, 11.04], [-1.59, 5.26, 11.34], [1.14, 5.9, 10.86], [0.72, 4.56, 10.97], [-7.7, 6.37, 10.71], [-8.09, 5.03, 10.71], [-5.3, 5.68, 10.7], [-5.69, 4.34, 10.65], [-2.96, 4.96, 11.26], [-3.36, 3.64, 11.18], [-0.62, 4.26, 11.32], [-1.01, 2.92, 11.41], [-7.1, 4.04, 10.57], [-5.69, 12.97, 10.48], [-4.7, 3.35, 10.77], [-3.29, 12.28, 10.57], [-2.39, 2.63, 11.3], [-0.96, 11.59, 11.01], [-0.04, 1.93, 11.24], [-0.44, 0.6, 11.17], [2.34, 9.87, 10.92], [1.94, 8.55, 10.81], [-1.84, 6.6, 7.62]]}, "notes_on_the_results": {"doubts": ["For C on a site, at the interface: in RPBE+D4, the program warns that its dispersion energy in the cell without the defect may not compare with other structures'.", "For C on a site, at the interface: in RPBE+D4, the program warns that its dispersion energy at its lowest form may not compare with other structures'.", "For C as an interstitial, at the interface: its lowest form also has Mo of the clean cell over 0.7 Å from any site, as when the guest pushes an atom aside or takes its place, or the other material flexes.", "For C as an interstitial, at the interface: in RPBE+D4, the program warns that its dispersion energy in the cell without the defect may not compare with other structures'.", "For C as an interstitial, at the interface: in RPBE+D4, the program warns that its dispersion energy at its lowest form may not compare with other structures'.", "For C as an interstitial, at the interface: in RPBE+D4, the point that the search took for its top along [-111] lies under its lowest form or another point of that route, so no barrier is given, nor any value that this route might decide.", "For C as an interstitial, at the interface: in RPBE+D4, the program warns that its dispersion energy at its highest point along [-111] may not compare with other structures'.", "For C as an interstitial, at the interface: in RPBE+D4, the point that the search took for its top along [1-12] lies under its lowest form or another point of that route, so no barrier is given, nor any value that this route might decide.", "For C as an interstitial, at the interface: in RPBE+D4, the program warns that its dispersion energy at its highest point along [1-12] may not compare with other structures'."]}, "run_times": ["r²SCAN+rVV10 stresses of the perfect crystal, for its lattice, in the DFT code (1 atoms): 11 s on 16 vCPUs (AMD EPYC).", "search for forms and paths on the learned potential PET-MAD, 18 runs (128 to 185 atoms): 2 to 3,115 s each on 8 vCPUs (AMD EPYC, Intel Xeon).", "search for forms and paths on the learned potential PET-MAD (185 atoms): 6,250 s on 16 vCPUs (AMD EPYC).", "force constants on the learned potential PET-MAD, from which DFT's optimiser starts, 11 runs (184 to 185 atoms): 60 to 368 s each on 8 vCPUs (AMD EPYC, Intel Xeon).", "r²SCAN+rVV10 relaxations of forms, paths and saddles in the DFT code, 17 runs (184 to 185 atoms): 11 to 180 s each on one H100.", "r²SCAN+rVV10 single point, with a search for lower electronic states, in the DFT code, 18 runs (128 to 185 atoms): 32 to 45 s each on one H100.", "rev-vdW-DF2 stresses of the perfect crystal, for its lattice, in the DFT code (1 atoms): 12 s on 16 vCPUs (AMD EPYC).", "rev-vdW-DF2 single point, with a search for lower electronic states, in the DFT code, 9 runs (128 to 185 atoms): 19 to 25 s each on one H100.", "RPBE+D4 stresses of the perfect crystal, for its lattice, in the DFT code (1 atoms): 9 s on 16 vCPUs (AMD EPYC).", "RPBE+D4 single point, with a search for lower electronic states, in the DFT code, 9 runs (128 to 185 atoms): 20 to 35 s each on one H100.", "r²SCAN+rVV10 relaxations of forms, paths and saddles in the DFT code, 3 runs (128 to 129 atoms): 432 to 707 s each on 8 vCPUs (AMD EPYC 9755, Intel Xeon 6975P-C).", "r²SCAN+rVV10 single point, with a search for lower electronic states, in the DFT code (128 atoms): 28 s on one H200.", "rev-vdW-DF2 single point, with a search for lower electronic states, in the DFT code (128 atoms): 14 s on one H200.", "RPBE+D4 single point, with a search for lower electronic states, in the DFT code (128 atoms): 29 s on one H200."]}